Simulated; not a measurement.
{"series": "Adsorption of the compounds MH4 on amorphous HfO₂ with 6.7 OH per nm²", "what_changes": "the central atom M", "about": "These values are gathered from the members' own records, and the series may have further members that aren't given here. A pair of members is compared in the methods that have both. The methods disagree on it if two put it in opposite orders, each by more than any stated margin, and it's otherwise too close to tell if one is within that margin. Signs are counted likewise. A percentage is null where the mean size is within the margin. Agreement between methods doesn't show that they're right.", "quantities": [{"quantity": "adsorption energy, in eV", "methods_and_checks": ["Plane-wave PAW DFT, with one adsorbate in a periodic slab's cell. A learned potential proposed the poses, r²SCAN+rVV10 relaxed the best, and the other functionals took its lowest structure, which they relaxed again on metals and left as it was elsewhere, so another form may be lower in them. Each value is for the lowest structure found in which the adsorbate stays whole, counted from the clean slab and the free adsorbate, and is negative for binding. A member that reacted in every start, or in effect in its lowest structure, is missing. Reactions weren't searched for and no barrier was calculated, so a member with no remark on a lower product may be only metastable too. Members can also differ in their cell, as each one's coverage shows, and unlike surfaces in their slab's thickness and in how fully they're ended."], "members": [{"member": "CH4", "note": "0.8 per nm²; no bond to the surface, reaching below the outermost atoms; its class is unchecked against measurements", "r²SCAN+rVV10": -0.29, "rev-vdW-DF2": -0.24, "RPBE-D3": -0.33, "HSE06-D3": -0.34, "ωB97M-V": -0.32}, {"member": "SiH4", "note": "0.8 per nm²; H partly bonded to the surface's Hf at 2.63 Å, reaching below the outermost atoms; its class is unchecked against measurements", "r²SCAN+rVV10": -0.4, "rev-vdW-DF2": -0.33, "RPBE-D3": -0.39, "HSE06-D3": -0.51, "ωB97M-V": -0.45}, {"member": "GeH4", "note": "0.8 per nm²; H partly bonded to the surface's Hf at 2.59 Å, reaching below the outermost atoms; its class is unchecked against measurements", "r²SCAN+rVV10": -0.41, "rev-vdW-DF2": -0.32, "RPBE-D3": -0.42, "HSE06-D3": -0.53, "ωB97M-V": -0.46}], "agreement": {"margin": 0.05, "all methods": {"on_each_member's_sign": {"agree": 3, "disagree": 0}, "on_each_pair's_order": {"agree": 2, "disagree": 0, "too_close_to_tell": 1}}, "rev-vdW-DF2 against r²SCAN+rVV10": {"on_each_member's_sign": {"agree": 3, "disagree": 0}, "on_each_pair's_order": {"agree": 2, "disagree": 0, "too_close_to_tell": 1}, "mean_difference": 0.07, "mean_absolute_difference_as_percent_of_the_mean_size": 19.1, "mean_absolute_difference_in_changes_between_members_as_percent_of_their_mean_size": 33.3}, "RPBE-D3 against r²SCAN+rVV10": {"on_each_member's_sign": {"agree": 3, "disagree": 0}, "on_each_pair's_order": {"agree": 2, "disagree": 0, "too_close_to_tell": 1}, "mean_difference": -0.0133, "mean_absolute_difference_as_percent_of_the_mean_size": 5.5, "mean_absolute_difference_in_changes_between_members_as_percent_of_their_mean_size": 41.7}, "HSE06-D3 against r²SCAN+rVV10": {"on_each_member's_sign": {"agree": 3, "disagree": 0}, "on_each_pair's_order": {"agree": 2, "disagree": 0, "too_close_to_tell": 1}, "mean_difference": -0.0933, "mean_absolute_difference_as_percent_of_the_mean_size": 25.5, "mean_absolute_difference_in_changes_between_members_as_percent_of_their_mean_size": 58.3}, "ωB97M-V against r²SCAN+rVV10": {"on_each_member's_sign": {"agree": 3, "disagree": 0}, "on_each_pair's_order": {"agree": 2, "disagree": 0, "too_close_to_tell": 1}, "mean_difference": -0.0433, "mean_absolute_difference_as_percent_of_the_mean_size": 11.8, "mean_absolute_difference_in_changes_between_members_as_percent_of_their_mean_size": 16.7}}}]}